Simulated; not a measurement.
{"formula": "Sc3Mn3Ge2Si", "space_group": "P-62m", "property": "plasma frequency and Fermi velocity", "method": {"name": "r²SCAN", "program": "The DFT code and BoltzTraP2 26.3.1", "known_error": "In our tests on 28 metals, its plasma frequencies missed the measured ones by 13% in the median and were mostly too high, most of all in the magnets Fe and FeSn, at 1.7 and 2.6 times the measured."}, "notes": ["BoltzTraP2 interpolated the bands from 493 irreducible k-points. The sums over the Fermi surface are at 300 K, without spin–orbit coupling, averaged over magnetic domains. The plasma frequency is Drude's, unscreened. All electrons are taken to have one mean free path λ, which isn't calculated. Correlations that make electrons heavier are left out.", "These are the figures of the magnetic order that is given, and can change much with that order.", "The remaining notes are on the crystal's structure and ground state.", "A non-collinear magnetic order, of which none was calculated, may be lower.", "r²SCAN can give a metal moments that are too large, or that the real one lacks, and can choose the wrong order.", "r²SCAN's large moments on Mn made several metals' volumes over 5% too large in our tests."], "caution": "The crystal's structure or ground state is in some doubt; see the notes after the results.", "values": {"plasma_frequency_eV": 1.29, "rms_fermi_velocity_1e5_m_per_s": 1.42, "resistivity_times_mean_free_path_1e-16_ohm_m2": 45.5, "lowest_plasma_frequency_eV": 0.71, "highest_plasma_frequency_eV": 2.0, "resistivity_times_mean_free_path_along_best_axis_1e-16_ohm_m2": 20.2, "resistivity_times_mean_free_path_along_worst_axis_1e-16_ohm_m2": 122}, "structure": {"cell": {"a": 6.671, "c": 3.944}, "sites": [["Sc", "3f", 0.418, 0, 0], ["Mn", "3g", 0.7644, 0, 0.5], ["Ge", "2d", "1/3", "2/3", 0.5], ["Si", "1a", 0, 0, 0]], "relaxed_in": "r²SCAN", "starting_structure": "a guess, made by putting other elements into another crystal's structure, and relaxing or resizing it with learned potentials"}, "ground_state": {"method": "r²SCAN", "program": "dft", "energy_above_hull_meV_per_atom": 0, "magnetic_order": "antiferromagnetic"}, "notes_on_the_results": {"notes": ["The plasma frequency is 0.71 eV in the ab plane and 2.00 along c, with a root mean square of 1.29. On their own k-mesh, these sums have 0.53 states per eV and atom at the Fermi level.", "The resistivity times λ is 122 × 10⁻¹⁶ Ω m² in the ab plane and 20.2 along c, with a harmonic mean of 45.5.", "The remaining notes are on the crystal's structure and ground state.", "In its magnetic order, a distortion strains the crystal by up to 0.4% and shifts atoms by up to 0.03 Å, which is averaged out in the structure that is given."]}, "run_times": {"this_property": ["r²SCAN single point with band energies, 5 runs (18 atoms, 324 k-points, spin-polarised): from 64 s (bands at 72 k-points) to 3.2 min (bands at 320 k-points) on 16 vCPUs (AMD EPYC), summing to 12 min.", "BoltzTraP2, band interpolation and Boltzmann transport, 3 runs (18 atoms, 18 bands): from 6 s (72 irreducible k-points) to 8 s (493 irreducible k-points) on 4 vCPUs (AMD EPYC), summing to 20 s.", "Together these used 3.2 vCPU-hours."]}}